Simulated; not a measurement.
{"formula": "Gd3AcV4O16", "space_group": "C222", "property": "refractive index and optical absorption", "method": {"name": "r²SCAN by independent particles, moved to HSE06's gap, without excitons, local fields, phonons or spin–orbit coupling", "program": "dft", "known_error": "We have no test on magnets, and in our tests on 54 other crystals with direct gaps over 1.2 eV, it missed the refractive index measured below the gap by 3% on average."}, "notes": ["In a magnet one shift for all transitions is crude, and those within an ion's own shell, which colour many such crystals, are missing. r²SCAN misplaces the f levels of Gd, so the transitions from or to them are unreliable.", "The onsets share the error of HSE06's gap. In our tests on 35 oxides of early transition metals to which it gave over 4 eV, HSE06's gap was always wider than the measured one, mostly an edge of absorption, by 1.0 eV on average.", "The remaining notes are on the crystal's structure and ground state.", "In a wide-gap oxide of Ti, V, Nb, Ta, Mo or W, the gap in r²SCAN is typically 0 to 15% below the measured edge of absorption, by our tests.", "r²SCAN can choose the wrong magnetic order, or give one to a crystal that really has none."], "caution": "The crystal's structure or ground state is in some doubt; see the notes after the results.", "structure": {"cell": {"a": 6.442, "b": 10.295, "c": 10.408}, "sites": [["Gd", "2a", 0, 0, 0], ["Gd", "4k", 0.25, 0.25, 0.2432], ["Ac", "2c", 0.5, 0, 0.5], ["V", "2b", 0, 0.5, 0], ["V", "2d", 0, 0, 0.5], ["V", "4k", 0.25, 0.25, 0.7624], ["O", "8l", 0.0766, 0.3366, 0.6732], ["O", "8l", 0.0786, 0.1581, 0.8493], ["O", "8l", 0.1609, 0.0935, 0.4075], ["O", "8l", 0.1696, 0.4095, 0.0898]], "relaxed_in": "r²SCAN", "starting_structure": "a guess, made by putting other elements into another crystal's structure, and relaxing or resizing it with learned potentials"}, "values": {"refractive_index_at_long_wavelengths": 2.03, "electronic_permittivity": 4.11, "refractive_index_at_589_nm": 2.08, "refractive_index_at_589_nm_by_polarisation": {"along a": 2.19, "along b": 2.02, "along c": 2.02}, "birefringence_at_long_wavelengths": 0.158, "birefringence_at_589_nm": 0.172, "abbe_number": 28, "onset_of_direct_absorption_at_1_per_μm_eV": 4.79, "onset_above_band_gap_eV": 0.25, "onset_of_direct_absorption_at_10_per_μm_eV": 5.19, "direct_absorption_at_589_nm_per_μm": 0, "efficiency_of_an_ideal_solar_cell_0.5_μm_thick_by_direct_absorption_percent": 0.0}, "ground_state": {"method": "r²SCAN", "program": "dft", "energy_above_hull_meV_per_atom": 15, "magnetic_order": "ferrimagnetic", "kind_of_order_is_decided_in_this_method": false}, "notes_on_the_results": {"notes": ["Every transition is moved up by 1.15 eV, which makes the least direct gap 4.54 eV, as in HSE06. That is also its band gap. The calculated cell is nearly 2 copies of a smaller one, whose bands it folds together, so the least direct gap here may be an indirect gap of that smaller cell.", "The transition across r²SCAN's least direct gap, at Γ in this cell's folded zone, is forbidden or nearly so: its Kane energy 2|p|²/m is under 0.01 eV. The first transition at that point whose mean Kane energy is 1 eV or more lies 0.41 eV higher.", "Some polarisation reaches 1 per μm at 4.75 eV, and at 4.91 eV all of them do, a spread of 0.17 eV. By axis, it is first reached at 4.91 eV along a, 4.75 eV along b and 4.76 eV along c.", "Up to 12 eV, the mean ε₂, smoothed by 0.1 eV, has peaks of 6.0 at 5.6 eV and 5.7 at 8.2 eV.", "The remaining notes are on the crystal's structure and ground state.", "The magnetic order is undecided, since the lowest states are too close to rank with confidence."]}, "run_times": {"this_property": ["HSE06 single point with band energies (24 atoms, 16 k-points, bands at 3 k-points, spin-polarised): 51 s on 32 vCPUs (Intel Xeon).", "r²SCAN single point with independent-particle optics, 2 runs (24 atoms, 120 k-points, spin-polarised): 4.0 min (1 k-point for the optics, 107 empty bands) and 19 min (142 empty bands, k·p interpolation between the k-points) on 16 vCPUs (Intel Xeon).", "Together these used 6.5 vCPU-hours."]}}